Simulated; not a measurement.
{"property": "how strain changes a point defect's energies", "host": "fluorite-type CaF2", "formula": "CaF2", "defect": "Na on a site of Ca paired with a vacancy of F", "symbol": "Na_Ca–v_F", "method": "Plane-wave PAW DFT, in a supercell of 120 sites with one k-point away from Γ, Gaussian smearing of 0.01 eV and no symmetry, at 0 K and without vibrations, dispersion or spin–orbit coupling. Each charge starts from its own lowest site, structure and spin, which a search of many sites, rebonded shapes and random moves had found in r²SCAN and HSE06, without strain and with an older build. HSE06 relaxed the atoms to 0.005 eV/Å without strain, and to 0.01 at each strain of the series. DD-r²SCAN and r²SCAN each moved the atoms again, without strain. Each method has its own lattice and elastic constants, and its cutoff's middle is 510 eV in HSE06, 570 eV in DD-r²SCAN and 570 eV in r²SCAN. DD-r²SCAN is a dielectric-dependent global hybrid on r²SCAN, whose 45.6% of exact exchange is the inverse of r²SCAN's optical permittivity. G₀W₀ gives only the slope of the host's gap, on r²SCAN's orbitals and lattice and among 4×4×4 k-points. Each relaxed cell was searched for lower electronic states, with an open shell's net spin held. A strained one starts from the unstrained structure and magnetic order, so another form may come lower under strain. Dipoles come from the stress less the perfect supercell's, averaged over the defect's own symmetry. Charged formation energies have Kumagai and Oba's correction, with r²SCAN's static permittivity and its slope in the strain. Their dipoles take the band edge's own slope, in place of the program's estimated offset.", "known_error": "Against measurements, and as a share of their mean size, HSE06 missed the volumes of 12 dopants in Si, Ge, GaAs and diamond by 20% on average, the pressure shifts of 16 levels in Si, Ge, GaAs and InP by 19%, and the traceless dipoles of 6 defects in Si and diamond by 26%, with every clear sign right. Most of those levels' shifts are largely the band's own. No other host was checked, and so no oxide or nitride.", "definitions": "Strain and stress are positive in tension. The conventional cell's a lies along x and its b in the plane of x and y, and tensors are listed as xx, yy, zz, yz, xz and xy. The elastic dipole is minus the formation energy's slope in the strain, with the atoms' chemical potentials fixed. The relaxation volume is that energy's slope in the pressure, where 1 Å³ is 6.24 meV/GPa. It's the crystal's change of volume at a fixed number of sites. An atom's listed neighbours are only its nearest, and may leave out bonds that are over about a tenth longer. So these volumes and the series leave out the new site that a vacancy's atom may take elsewhere, which its formation volume and enthalpy would include. A charged defect's values depend on where its electrons go, and have the Fermi level tied to the valence band's top unless they name the conduction band. Where a strain splits either edge, dipoles and slopes take its mean, while the series takes the highest valence state and the lowest conduction one. Under biaxial strain the crystal is a film on the named plane with a free face, and under uniaxial stress a bar along the named direction with free sides, both by linear elasticity. Slopes are for the printed orientation under each equivalent plane or direction. The series takes at each sign the one that lowers the energy most, as if the defect could turn. Each charge is oriented and turned by itself, so the difference of two charges' printed slopes needn't be a level's.", "notes": ["By the search it can also take the charge -2, at which it wasn't strained.", "All the methods share a supercell and k-point that needn't have the host's symmetry. Where an unpaired electron has nearly equal orbitals to choose from, that can pick one or turn the dipole."], "host_crystal": {"space_group": "Fm-3m", "a_b_c_Å": {"HSE06": [5.468, 5.468, 5.468], "DD-r²SCAN": [5.404, 5.404, 5.404], "r²SCAN": [5.438, 5.438, 5.438]}, "volume_per_atom_Å3": {"HSE06": 13.62, "DD-r²SCAN": 13.15, "r²SCAN": 13.4}, "bulk_modulus_GPa": {"HSE06": 83, "DD-r²SCAN": 95, "r²SCAN": 89}, "elastic_constants_in_HSE06_GPa": {"C11": 165, "C12": 43, "C44": 32}, "band_gap_eV": {"HSE06": 9.34, "DD-r²SCAN": 12.89, "r²SCAN": 8.03}, "gap_under_pressure_meV_per_GPa": {"HSE06": 76.0, "DD-r²SCAN": 70.9, "r²SCAN": 67.1, "G₀W₀": 65.9}, "dipole_to_add_per_unit_charge_for_the_conduction_band_in_HSE06_eV": [6.3, 6.3, 6.3, 0.0, 0.0, 0.0]}, "states": [{"charge": 1, "net_spin_μB": 1, "structure_in_HSE06": {"point_group_within_0.04_Å": "1", "in_words": "One Na has 7 F at 2.23 to 2.42 Å, and lies 0.17 Å from a site of Ca, which in the perfect crystal has 8 neighbours at a mean 2.37 Å. A site of F, which in the perfect crystal has 4 neighbours at a mean 2.37 Å, is empty, with 1 Na at 2.32 Å and 3 Ca at 2.54 to 2.57 Å from its middle. The host's other largest moves are F by 0.45 Å and F by 0.34 Å. The largest moments, in μB, are 0.49 on F and 0.48 on F.", "nearest_atoms_Å": ["Na -0.64 0.63 -0.74", "F 0.71 -0.72 -1.89", "F -2.11 2.11 -1.66", "F -2.09 2.09 0.29", "F 0.64 2.14 -2.05", "F -2.14 -0.65 -2.09", "F -1.96 -0.66 0.79", "F 0.65 1.97 0.82", "Ca -0.86 -2.09 2.19", "Ca 2.09 0.86 2.20", "Ca 2.11 -2.11 -0.76"]}, "Bader_charges_and_volumes_in_HSE06": "Na +0.91 e and 8.2 Å³; the perfect host's Ca +1.71 e and 11.4 Å³; the perfect host's F -0.86 e and 14.6 Å³", "elastic_dipole_eV": {"HSE06": [2.3, 2.4, -1.8, 0.6, -0.4, 0.3], "DD-r²SCAN": [1.9, 1.9, -2.4, 0.5, -0.5, 0.1], "r²SCAN": [2.0, 2.0, -2.8, 0.5, -0.5, 0.3]}, "relaxation_volume_Å3": {"HSE06": 1.8, "DD-r²SCAN": 0.8, "r²SCAN": 0.7}, "relaxation_volume_with_the_Fermi_level_at_the_conduction_band_Å3": {"HSE06": 14.0, "DD-r²SCAN": 12.1, "r²SCAN": 11.4}, "slopes_of_the_formation_energy": {"meV_per_%_of_biaxial_strain": {"(0 0 1)": {"HSE06": -56, "DD-r²SCAN": -51, "r²SCAN": -55}, "(0 1 0)": {"HSE06": 8, "DD-r²SCAN": 16, "r²SCAN": 20}, "(1 0 0)": {"HSE06": 6, "DD-r²SCAN": 16, "r²SCAN": 20}}, "meV_per_%_of_strain_under_uniaxial_stress": {"[1 1 0]": {"HSE06": -19, "DD-r²SCAN": -16, "r²SCAN": -19}, "[1 -1 0]": {"HSE06": -10, "DD-r²SCAN": -13, "r²SCAN": -10}, "[1 0 -1]": {"HSE06": -4, "DD-r²SCAN": -3, "r²SCAN": -2}, "[0 1 1]": {"HSE06": -8, "DD-r²SCAN": -3, "r²SCAN": -2}, "[1 0 1]": {"HSE06": 8, "DD-r²SCAN": 12, "r²SCAN": 13}, "[0 1 -1]": {"HSE06": 11, "DD-r²SCAN": 12, "r²SCAN": 13}}}}, {"charge": 0, "net_spin_μB": 0, "structure_in_HSE06": {"point_group_within_0.1_Å": "3m", "in_words": "One Na has 7 F at 2.31 to 2.43 Å, and lies 0.19 Å from a site of Ca, which in the perfect crystal has 8 neighbours at a mean 2.37 Å. A site of F, which in the perfect crystal has 4 neighbours at a mean 2.37 Å, is empty, with 3 Ca at 2.53 to 2.54 Å and 1 Na at 2.56 Å from its middle.", "nearest_atoms_Å": ["Na -0.74 0.74 -0.74", "F -2.07 2.08 -2.07", "F 0.77 2.05 -2.05", "F -2.05 2.04 0.76", "F -2.05 -0.77 -2.07", "F 0.79 1.86 0.78", "F 0.78 -0.79 -1.86", "F -1.86 -0.79 0.78", "Ca -0.75 -2.19 2.19", "Ca 2.19 -2.19 -0.75", "Ca 2.19 0.75 2.19"]}, "Bader_charges_and_volumes_in_HSE06": "Na +0.91 e and 8.5 Å³", "elastic_dipole_eV": {"HSE06": [0.0, 0.0, 0.0, 0.2, -0.2, 0.2], "DD-r²SCAN": [-0.3, -0.3, -0.3, 0.2, -0.2, 0.2], "r²SCAN": [-0.4, -0.4, -0.4, 0.2, -0.2, 0.2]}, "relaxation_volume_Å3": {"HSE06": 0.0, "DD-r²SCAN": -0.6, "r²SCAN": -0.6}, "slopes_of_the_formation_energy": {"meV_per_%_of_biaxial_strain": {"(0 0 1), (0 1 0), (1 0 0)": {"HSE06": 0, "DD-r²SCAN": 5, "r²SCAN": 5}}, "meV_per_%_of_strain_under_uniaxial_stress": {"[1 1 0], [1 0 -1], [0 1 1]": {"HSE06": -3, "DD-r²SCAN": -1, "r²SCAN": -1}, "[1 -1 0], [1 0 1], [0 1 -1]": {"HSE06": 3, "DD-r²SCAN": 4, "r²SCAN": 4}}}}, {"charge": -1, "net_spin_μB": 1, "structure_in_HSE06": {"point_group_within_0.04_Å": "3m", "in_words": "One Na has 7 F at 2.41 to 2.49 Å, and lies on a site of Ca, which in the perfect crystal has 8 neighbours at a mean 2.37 Å. A site of F, which in the perfect crystal has 4 neighbours at a mean 2.37 Å, is empty, with 3 Ca at 2.37 Å and 1 Na at 2.43 Å from its middle. The largest moments, in μB, are 0.21 on Ca, 0.21 on Ca and 0.21 on Ca.", "nearest_atoms_Å": ["Na -0.70 0.70 -0.70", "Ca 2.06 0.68 2.05", "Ca -0.69 -2.06 2.06", "Ca 2.06 -2.06 -0.69", "F -2.09 2.10 -2.09", "F -2.10 2.09 0.75", "F -2.09 -0.74 -2.09", "F 0.75 2.09 -2.09", "F 0.76 2.07 0.76", "F -2.08 -0.76 0.76", "F 0.76 -0.76 -2.08"]}, "Bader_charges_and_volumes_in_HSE06": "Na +0.90 e and 8.8 Å³", "elastic_dipole_eV": {"HSE06": [3.1, 3.1, 3.1, 0.1, -0.1, 0.1], "DD-r²SCAN": [3.0, 3.0, 3.0, 0.0, 0.0, 0.0], "r²SCAN": [2.7, 2.7, 2.7, 0.0, 0.0, 0.0]}, "relaxation_volume_Å3": {"HSE06": 5.9, "DD-r²SCAN": 5.0, "r²SCAN": 4.8}, "relaxation_volume_with_the_Fermi_level_at_the_conduction_band_Å3": {"HSE06": -6.3, "DD-r²SCAN": -6.4, "r²SCAN": -6.0}, "slopes_of_the_formation_energy": {"meV_per_%_of_biaxial_strain": {"(0 0 1), (0 1 0), (1 0 0)": {"HSE06": -46, "DD-r²SCAN": -42, "r²SCAN": -39}}, "meV_per_%_of_strain_under_uniaxial_stress": {"[1 1 0], [1 0 -1], [0 1 1]": {"HSE06": -13, "DD-r²SCAN": -12, "r²SCAN": -10}, "[1 -1 0], [1 0 1], [0 1 -1]": {"HSE06": -11, "DD-r²SCAN": -12, "r²SCAN": -10}}}}], "levels": [{"transition": "(+1/0)", "notes": ["In r²SCAN it lies outside the gap."], "above_the_valence_band_eV": {"HSE06": 0.74, "DD-r²SCAN": 2.72, "r²SCAN": -0.22}, "growth_of_its_distance_from_the_valence_band_meV_per_GPa": {"HSE06": -11, "DD-r²SCAN": -8, "r²SCAN": -8}, "growth_of_its_distance_from_the_conduction_band_meV_per_GPa": {"HSE06": 87, "DD-r²SCAN": 79, "r²SCAN": 75}}, {"transition": "(0/-1)", "above_the_valence_band_eV": {"HSE06": 8.28, "DD-r²SCAN": 10.66, "r²SCAN": 7.13}, "growth_of_its_distance_from_the_valence_band_meV_per_GPa": {"HSE06": 37, "DD-r²SCAN": 35, "r²SCAN": 34}, "growth_of_its_distance_from_the_conduction_band_meV_per_GPa": {"HSE06": 39, "DD-r²SCAN": 36, "r²SCAN": 33}}], "agreement_of_the_methods": "Each of the defect's volumes and slopes has 3 methods. Of the 18 that aren't close to zero, they agree on every sign, and their range is a median 17% of the largest size. They agree on the order of the charges' volumes.", "series_in_HSE06": {"hydrostatic_pressure": {"volume_change_%": [-1.5, 0.0, 1.5], "pressure_GPa": [1.3, 0.0, -1.21], "band_gap_eV": [9.437, 9.341, 9.246], "charge_+1": {"change_in_formation_energy_meV": [10, 0, -18], "the_same_at_the_conduction_band_meV": [106, 0, -113], "mean_distance_from_Na_to_its_7_nearest_F_Å": [2.324, 2.342, 2.361], "mean_distance_from_an_empty_site_of_F_to_its_neighbours_Å": [2.478, 2.494, 2.511]}, "charge_0": {"change_in_formation_energy_meV": [-3, 0, -4], "mean_distance_from_Na_to_its_7_nearest_F_Å": [2.375, 2.395, 2.415], "mean_distance_from_an_empty_site_of_F_to_its_neighbours_Å": [2.524, 2.541, 2.558]}, "charge_-1": {"change_in_formation_energy_meV": [42, 0, -49], "mean_distance_from_Na_to_its_7_nearest_F_Å": [2.432, 2.455, 2.478], "mean_distance_from_an_empty_site_of_F_to_its_neighbours_Å": [2.364, 2.383, 2.402]}, "(+1/0)_above_the_valence_band_eV": [0.723, 0.737, 0.751], "(0/-1)_above_the_valence_band_eV": [8.326, 8.281, 8.235]}, "biaxial_strain_on_(0 0 1)_unless_another_is_named": {"strain_%": [-2.0, -1.0, 0.0, 1.0, 2.0], "stress_GPa": [-3.94, -1.91, 0.0, 1.8, 3.49], "volume_change_per_unit_strain": 1.48, "band_gap_eV": [9.45, 9.402, 9.341, 9.188, 9.03], "rise_of_the_valence_top_beyond_its_mean_slope_meV": [63, 29, 0, 56, 113], "charge_+1": {"plane": ["(0 1 0)", "(0 1 0)", null, "(0 0 1)", "(0 0 1)"], "change_in_formation_energy_meV": [0, 10, 0, -9, -40], "the_same_at_the_conduction_band_meV": [109, 71, 0, -162, -351], "mean_distance_from_Na_to_its_7_nearest_F_Å": [2.31, 2.326, 2.342, 2.363, 2.385], "mean_distance_from_an_empty_site_of_F_to_its_neighbours_Å": [2.462, 2.478, 2.494, 2.51, 2.528]}, "charge_0": {"change_in_formation_energy_meV": [-35, -8, 0, -9, -35], "mean_distance_from_Na_to_its_7_nearest_F_Å": [2.356, 2.376, 2.395, 2.416, 2.436], "mean_distance_from_an_empty_site_of_F_to_its_neighbours_Å": [2.509, 2.525, 2.541, 2.558, 2.575]}, "charge_-1": {"change_in_formation_energy_meV": [-2, 8, 0, -107, -230], "mean_distance_from_Na_to_its_7_nearest_F_Å": [2.412, 2.433, 2.455, 2.477, 2.499], "mean_distance_from_an_empty_site_of_F_to_its_neighbours_Å": [2.345, 2.364, 2.383, 2.404, 2.424]}, "(+1/0)_above_the_valence_band_eV": [0.702, 0.719, 0.737, 0.737, 0.742], "(0/-1)_above_the_valence_band_eV": [8.314, 8.298, 8.281, 8.183, 8.086]}, "uniaxial_stress_along_[1 1 0]_unless_another_is_named": {"strain_%": [-1.0, 0.0, 1.0], "stress_GPa": [-0.98, 0.0, 0.94], "volume_change_per_unit_strain": 0.38, "band_gap_eV": [9.358, 9.341, 9.302], "rise_of_the_valence_top_beyond_its_mean_slope_meV": [7, 0, 14], "charge_+1": {"direction": ["[0 1 -1]", null, "[1 1 0]"], "change_in_formation_energy_meV": [-7, 0, -7], "the_same_at_the_conduction_band_meV": [11, 0, -46], "mean_distance_from_Na_to_its_7_nearest_F_Å": [2.34, 2.342, 2.349], "mean_distance_from_an_empty_site_of_F_to_its_neighbours_Å": [2.49, 2.494, 2.498]}, "charge_0": {"direction": ["[1 -1 0]", null, "[1 1 0]"], "change_in_formation_energy_meV": [-4, 0, -4], "mean_distance_from_Na_to_its_7_nearest_F_Å": [2.391, 2.395, 2.402], "mean_distance_from_an_empty_site_of_F_to_its_neighbours_Å": [2.537, 2.541, 2.545]}, "charge_-1": {"direction": ["[1 -1 0]", null, "[1 1 0]"], "change_in_formation_energy_meV": [3, 0, -28], "mean_distance_from_Na_to_its_7_nearest_F_Å": [2.451, 2.455, 2.462], "mean_distance_from_an_empty_site_of_F_to_its_neighbours_Å": [2.378, 2.383, 2.388]}, "(+1/0)_above_the_valence_band_eV": [0.74, 0.737, 0.741], "(0/-1)_above_the_valence_band_eV": [8.288, 8.281, 8.256]}}, "run_times": ["HSE06 relaxation and search for lower states of the perfect supercell, in the DFT code (120 atoms): 22 s on one H200.", "HSE06 relaxation and search for lower states, in the DFT code, 3 runs (119 atoms): 22 to 27 s each on one H100.", "HSE06 relaxations and searches for lower states under strain of the perfect supercell, in the DFT code, 6 runs (120 atoms): 34 to 66 s each on one H200.", "HSE06 relaxations and searches for lower states under strain, in the DFT code, 3 runs (119 atoms): 119 to 133 s each on one H100.", "DD-r²SCAN relaxation and search for lower states of the perfect supercell, in the DFT code (120 atoms): 37 s on one H200.", "DD-r²SCAN relaxation and search for lower states, in the DFT code, 3 runs (119 atoms): 34 to 41 s each on one H100.", "r²SCAN relaxation and search for lower states of the perfect supercell, in the DFT code (120 atoms): 142 s on 8 vCPUs (AMD EPYC).", "r²SCAN relaxation and search for lower states, in the DFT code, 3 runs (119 atoms): 164 to 266 s each on 8 vCPUs (AMD EPYC 9755)."]}